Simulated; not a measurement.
{"material": "Pm-3m PbTiO₃(100) on C2/m In₂Si₂O₇(110)", "family": "junctions of semiconductors and insulators", "design": {"substrate": "In2Si2O7", "film": "PbTiO3 Pm-3m", "fit": 1}, "method": "One abrupt interface between two stoichiometric slabs in vacuum, at 0 K, with the film strained to the substrate. The bulk runs that line the slabs up are on that build too, but HSE06's edges are from an earlier one, and keep the places that they have there against the middle of r²SCAN+rVV10's gap. Indices are on the axes of each space group's standard setting. Each crystal was relaxed beforehand in r²SCAN+rVV10 in VASP. The learned potential PET-MAD ranked its faces and endings, and with D3 chose the arrangement, and but for magnetic metals and some other magnets set the film's thinning and inner displacements and each slab's far face, which DFT at first holds as they are. On earlier builds of our DFT code (PAW, 480 eV, dipole correction), r²SCAN+rVV10 first relaxed up to 6 Å on each side of the interface, and the same atoms of each slab alone, for up to three pairs of endings. The reported pair is the one that then had the highest work of separation less the cost of its two cuts, which is the potential's less what the bare slabs gain in DFT. Our DFT code's own optimiser moved every atom of the film, in the joined cell and alone, and the substrate's outer layers in the joined cell. The bare substrate stayed as it was. Band edges are those of the unstrained bulk crystals in HSE06, plus any spin–orbit shift, lined up by the atoms' potentials in each slab's middle, and followed to the interface along any field there. The spin–orbit shifts of PbTiO₃ are HSE06's own, on that build. They're how far the whole zone's edges move, against the mean potential, when the coupling is turned on. The spin–orbit shifts of In₂Si₂O₇ are from r²SCAN in VASP.", "check_against_measurements": {"summary": "The valence offsets were compared with published measurements on 103 pairs, whatever face was measured, and the conduction offsets on 40, many of them derived from measured gaps. They were 0.91 and 0.93 eV off (root mean square). Half of the valence offsets were within 0.38 eV, but 19 missed by over 1 eV, and the worst by 3.9 eV. Sorted afterwards, those with a face that is said to be made neutral by a partly filled plane, or with a warning of a field, did no better than predicting no change, and those with a gap of over 6 eV were about 1.2 eV off. The work and the dipole are unchecked. About a fifth of the library was added after this comparison: most of its magnets, ordered alloys and semimetals, every crystal of over 24 atoms, and those with Pr, Nd or a noble gas.", "properties": {"valence offset": {"bar": "missed, with a mean error in a change of 0.92 eV, against a bar of 0.35 and 1.76 for predicting no change", "least_change_taken_as_resolved": "0.95 eV"}, "conduction offset": {"bar": "missed, with a mean error in a change of 0.70 eV, against a bar of 0.35 and 1.42 for predicting no change", "least_change_taken_as_resolved": "0.95 eV"}}}, "warnings": ["Nothing tests how far the two crystals would react in time, or whether this interface could be grown. Other faces, endings or oxygen contents can give very different values."], "caution": "Some of these results are doubtful; see the notes after them.", "substrate": {"formula": "In2Si2O7", "space_group": "C2/m", "lattice_lengths_A": [6.643, 8.621, 4.704], "face": "(110)", "cells_in_the_ending": 1, "outer_planes_before_relaxing": "O₂, In at 0.4 Å, Si at 0.9 Å, O at 1.6 Å", "on_the_relaxed_bare_face": "each element's outermost atom lies at a depth of 0.0 Å for O, 0.7 Å for In and 0.9 Å for Si", "hse06_gap_eV": 4.74, "r2scan_rvv10_gap_without_spin_orbit_coupling_eV": 3.61, "spin_orbit_coupling_included": true, "bare_ionisation_energy_eV": 8.67, "bare_electron_affinity_eV": 3.93}, "film": {"formula": "PbTiO3", "space_group": "Pm-3m", "lattice_lengths_A": [3.93, 3.93, 3.93], "face": "(100)", "cells_in_the_ending": 1, "outer_planes_before_relaxing": "TiO₂, PbO at 2.0 Å", "on_the_relaxed_bare_face": "each element's outermost atom lies at a depth of 0.0 Å for O, 0.2 Å for Ti and 1.9 Å for Pb", "note": "The lattice lengths are the unstrained crystal's, and the bare levels the strained film's.", "hse06_gap_eV": 2.69, "r2scan_rvv10_gap_without_spin_orbit_coupling_eV": 1.9, "spin_orbit_coupling_included": true, "bare_ionisation_energy_eV": 6.22, "bare_electron_affinity_eV": 3.53}, "fit": "5 cells of PbTiO₃(100) on 3 of In₂Si₂O₇(110), with [011] along [1-10], in 76.1 Å² and 257 atoms; the film is strained by +2.6% and −3.9% in the plane, and started at +1.8% along its normal", "values": {"valence_offset_eV": 2.19, "conduction_offset_eV": 0.14, "work_of_separation_J_per_m2": 1.31, "shortest_distance_across_A": 2.03, "interface_dipole_eV": -0.26, "alignment": "between types I and II, as the two conduction edges are nearly level"}, "standard_errors": {}, "definitions": {"valence_offset_eV": "The film's valence edge less the substrate's.", "conduction_offset_eV": "The film's conduction edge less the substrate's.", "work_of_separation_J_per_m2": "The energy to part the interface into two relaxed slabs, with the film still strained.", "shortest_distance_across_A": "The shortest distance between an atom of the substrate and one of the film.", "interface_dipole_eV": "How far joining raises the film's levels against the substrate's, from where a common vacuum level puts them."}, "search": ["the learned potential PET-MAD, with D3's dispersion, relaxed 32 placings of 2 pairs of endings, and has a work of separation of 1.28 J/m² for this one", "In₂Si₂O₇ ends, before relaxing and in one cell of its face, in O₂, In at 0.4 Å, Si at 0.9 Å, O at 1.6 Å", "PbTiO₃ ends, before relaxing and in one cell of its face, in TiO₂, PbO at 2.0 Å"], "other_endings": ["ranked 0.66 J/m² behind, while the films were nearly rigid, was the pair with PbTiO₃ ending in PbO, TiO₂ at 2.0 Å", "only the first pair of endings had its film freed, so the others' values aren't given"], "bonding": "shortest distance across 2.03 Å (Ti–O, the film's atom first); contacts within 1.17 times their covalent radii and 0.7 Å of both atoms' shortest: Ti–O 6.6 per nm² at 2.03–2.31 Å, O–In 3.9 per nm² at 2.09–2.21 Å", "structure": {"cell_A": [[-0.734, 5.392, 0.0], [-14.112, 0.0, 0.0], [0.0, 0.0, 53.76]], "symbols": "O O In Si O O O Si In O O O O In Si O O O Si In O O O O In Si O O O Si In O O O O In Si O O O Si In O O O O In Si O O O Si In O O O O In Si O O O Si In O O O O In Si O O O Si In O O O O In Si O O O Si In O O O O In Si O O O Si In O O O O In Si O O O Si In O O O O In Si O O O Si In O O O O In Si O O O Si In O O Pb O Ti O O Pb O Ti O O Pb O Ti O O Pb O Ti O O Pb O Ti O O Pb O Ti O O Pb O Ti O O Pb O Ti O O Pb O Ti O O Pb O Ti O O Pb O Ti O O Pb O Ti O O Pb O Ti O O Pb O Ti O O Pb O Ti O O Pb O Ti O O Pb O Ti O O Pb O Ti O O Pb O Ti O O Pb O Ti O O Pb O Ti O O Pb O Ti O O Pb O Ti O O Pb O Ti O O Pb O Ti O O", "substrate_atoms": 132, "positions_from_the_learned_potential_A": [[-6.76, 0.38, 7.22], [-9.83, 2.64, 7.0], [-8.44, 4.0, 7.68], [-6.02, 1.64, 7.94], [-7.12, 2.64, 8.69], [-5.06, 1.06, 9.12], [-9.1, 4.26, 9.64], [-9.24, 0.08, 10.3], [-7.64, 2.99, 10.76], [-6.54, 4.82, 11.09], [-8.34, 1.05, 11.26], [-6.22, 2.23, 12.31], [-8.81, 3.91, 12.32], [-6.91, 0.28, 12.74], [-5.3, 3.25, 13.2], [-6.22, 4.39, 13.93], [-9.26, 2.39, 14.34], [-7.59, 0.4, 14.75], [-8.51, 1.54, 15.48], [-6.91, 4.51, 15.93], [-5.0, 0.87, 16.36], [-7.59, 2.55, 16.36], [-5.49, 3.73, 17.49], [-7.34, 0.02, 17.5], [-6.17, 1.77, 17.92], [-9.27, 4.75, 18.37], [-9.46, 0.49, 19.11], [-8.52, 3.89, 19.52], [-6.86, 1.9, 19.93], [-7.78, 3.03, 20.66], [-5.44, 0.62, 21.11], [-8.97, 2.37, 21.54], [-6.86, 4.05, 21.54], [-9.51, 5.28, 22.61], [-6.6, 1.51, 22.7], [-5.38, 3.3, 23.02], [-7.87, 0.92, 23.51], [-8.72, 2.08, 24.27], [-8.05, 5.34, 24.66], [-6.15, 3.51, 24.91], [-6.94, 4.74, 25.65], [-9.23, 2.46, 26.34], [-7.76, 4.0, 26.8], [-5.15, 0.38, 26.2], [-2.06, 0.38, 7.22], [-5.12, 2.64, 7.0], [-3.73, 4.0, 7.68], [-1.32, 1.64, 7.94], [-2.42, 2.64, 8.69], [-0.35, 1.06, 9.12], [-4.39, 4.26, 9.64], [-4.53, 0.08, 10.3], [-2.94, 2.99, 10.76], [-1.83, 4.82, 11.09], [-3.64, 1.05, 11.26], [-1.52, 2.23, 12.31], [-4.11, 3.91, 12.32], [-2.2, 0.28, 12.74], [-0.6, 3.25, 13.2], [-1.52, 4.39, 13.93], [-4.55, 2.39, 14.34], [-2.89, 0.4, 14.75], [-3.81, 1.54, 15.48], [-2.2, 4.51, 15.93], [-0.3, 0.87, 16.36], [-2.89, 2.55, 16.36], [-0.78, 3.73, 17.49], [-2.64, 0.02, 17.5], [-1.47, 1.77, 17.92], [-4.57, 4.75, 18.37], [-4.75, 0.49, 19.11], [-3.82, 3.89, 19.52], [-2.15, 1.9, 19.93], [-3.08, 3.03, 20.66], [-0.73, 0.62, 21.11], [-4.27, 2.37, 21.54], [-2.15, 4.05, 21.54], [-4.75, 5.28, 22.59], [-1.84, 1.46, 22.77], [-0.72, 3.26, 23.12], [-3.12, 0.84, 23.58], [-3.97, 2.07, 24.21], [-3.29, 5.16, 24.67], [-1.27, 3.53, 25.16], [-2.44, 4.46, 25.86], [-4.95, 2.36, 26.18], [-3.29, 3.42, 26.75], [-0.99, 0.24, 26.72], [-11.47, 0.38, 7.22], [-0.42, 2.64, 7.0], [-13.14, 4.0, 7.68], [-10.72, 1.64, 7.94], [-11.82, 2.64, 8.69], [-9.76, 1.06, 9.12], [-13.8, 4.26, 9.64], [-13.94, 0.08, 10.3], [-12.35, 2.99, 10.76], [-11.24, 4.82, 11.09], [-13.05, 1.05, 11.26], [-10.93, 2.23, 12.31], [-13.51, 3.91, 12.32], [-11.61, 0.28, 12.74], [-10.0, 3.25, 13.2], [-10.93, 4.39, 13.93], [-13.96, 2.39, 14.34], [-12.3, 0.4, 14.75], [-13.22, 1.54, 15.48], [-11.61, 4.51, 15.93], [-9.71, 0.87, 16.36], [-12.3, 2.55, 16.36], [-10.19, 3.73, 17.49], [-12.05, 0.02, 17.5], [-10.88, 1.77, 17.92], [-13.97, 4.75, 18.37], [-14.16, 0.49, 19.11], [-13.23, 3.89, 19.52], [-11.56, 1.9, 19.93], [-12.48, 3.03, 20.66], [-10.14, 0.62, 21.11], [-13.68, 2.37, 21.54], [-11.56, 4.05, 21.54], [-14.14, 5.23, 22.68], [-11.29, 1.5, 22.79], [-10.14, 3.31, 23.13], [-12.51, 0.82, 23.63], [-13.42, 1.97, 24.35], [-12.62, 5.27, 24.8], [-10.59, 3.67, 25.23], [-11.67, 4.67, 25.98], [-14.19, 2.2, 26.32], [-12.61, 3.66, 26.86], [-10.15, 0.49, 26.74], [-6.5, 2.0, 46.76], [-7.29, 4.28, 46.73], [-7.11, 4.5, 44.87], [-5.76, 3.16, 44.79], [-8.45, 2.73, 44.8], [-6.63, 1.86, 42.83], [-7.29, 4.31, 42.78], [-7.15, 4.46, 40.88], [-5.72, 3.2, 40.68], [-8.45, 2.71, 40.71], [-6.72, 1.81, 38.94], [-7.27, 4.32, 38.72], [-7.15, 4.46, 36.88], [-5.72, 3.2, 36.68], [-8.45, 2.71, 36.71], [-6.72, 1.81, 34.93], [-7.27, 4.32, 34.72], [-7.16, 4.31, 32.81], [-5.85, 2.96, 32.83], [-8.51, 2.62, 32.84], [-6.7, 1.53, 30.79], [-7.29, 3.81, 30.65], [-7.17, 4.2, 28.77], [-5.59, 2.92, 28.2], [-8.7, 2.28, 28.33], [-9.62, 4.16, 46.76], [-9.68, 1.04, 46.73], [-9.49, 1.26, 44.87], [-8.88, 5.31, 44.79], [-11.57, 4.88, 44.8], [-9.75, 4.01, 42.83], [-9.67, 1.08, 42.78], [-9.53, 1.23, 40.88], [-8.84, 5.36, 40.68], [-11.56, 4.86, 40.71], [-9.84, 3.97, 38.94], [-9.65, 1.08, 38.72], [-9.53, 1.23, 36.88], [-8.84, 5.36, 36.68], [-11.56, 4.86, 36.71], [-9.84, 3.97, 34.93], [-9.65, 1.08, 34.72], [-9.52, 1.14, 32.81], [-8.84, 5.25, 32.65], [-11.55, 4.77, 32.73], [-9.8, 3.72, 30.81], [-9.63, 1.1, 30.78], [-9.63, 0.8, 28.92], [-8.89, 5.08, 28.96], [-11.56, 4.71, 29.14], [-1.0, 3.08, 46.76], [-1.8, 5.36, 46.73], [-0.88, 0.18, 44.87], [-14.37, 4.23, 44.79], [-2.96, 3.81, 44.8], [-1.13, 2.94, 42.83], [-1.79, 5.39, 42.78], [-0.91, 0.15, 40.88], [-14.34, 4.28, 40.68], [-2.95, 3.78, 40.71], [-1.22, 2.89, 38.94], [-1.03, 0.0, 38.72], [-0.91, 0.15, 36.88], [-14.34, 4.28, 36.68], [-2.95, 3.78, 36.71], [-1.22, 2.89, 34.93], [-1.03, 0.0, 34.72], [-0.91, 0.23, 32.83], [-14.36, 4.36, 32.7], [-3.03, 3.88, 32.75], [-1.18, 2.96, 30.87], [-0.92, 0.47, 30.76], [-0.86, 0.23, 28.87], [-14.29, 4.58, 28.95], [-2.84, 4.13, 29.17], [-12.0, 0.92, 46.76], [-12.79, 3.2, 46.73], [-12.61, 3.42, 44.87], [-11.26, 2.08, 44.79], [-13.95, 1.65, 44.8], [-12.13, 0.78, 42.83], [-12.79, 3.23, 42.78], [-12.64, 3.38, 40.88], [-11.22, 2.12, 40.68], [-13.94, 1.63, 40.71], [-12.22, 0.73, 38.94], [-12.76, 3.24, 38.72], [-12.64, 3.38, 36.88], [-11.22, 2.12, 36.68], [-13.94, 1.63, 36.71], [-12.22, 0.73, 34.93], [-12.76, 3.24, 34.72], [-12.63, 3.33, 32.82], [-11.28, 2.01, 32.76], [-14.03, 1.72, 32.94], [-12.23, 0.61, 30.84], [-12.92, 3.06, 30.81], [-12.61, 3.24, 28.9], [-11.36, 1.97, 28.87], [-14.11, 1.95, 28.38], [-4.12, 5.24, 46.76], [-4.18, 2.12, 46.73], [-4.0, 2.34, 44.87], [-2.64, 1.0, 44.79], [-5.34, 0.57, 44.8], [-4.25, 5.09, 42.83], [-4.17, 2.15, 42.78], [-4.03, 2.31, 40.88], [-2.61, 1.05, 40.68], [-5.33, 0.55, 40.71], [-4.34, 5.04, 38.94], [-4.15, 2.16, 38.72], [-4.03, 2.31, 36.88], [-2.61, 1.05, 36.68], [-5.33, 0.55, 36.71], [-4.34, 5.04, 34.93], [-4.15, 2.16, 34.72], [-4.02, 2.39, 32.81], [-2.65, 1.12, 32.72], [-5.34, 0.35, 32.62], [-4.36, 5.28, 30.73], [-4.3, 2.33, 30.74], [-3.83, 2.65, 28.94], [-2.72, 1.3, 28.75], [-5.44, 0.18, 29.01]], "relaxed_positions_A": [[-6.76, 0.38, 7.22], [-9.83, 2.64, 7.0], [-8.44, 4.0, 7.68], [-6.02, 1.64, 7.94], [-7.12, 2.64, 8.69], [-5.06, 1.06, 9.12], [-9.1, 4.26, 9.64], [-9.24, 0.08, 10.3], [-7.64, 2.99, 10.76], [-6.54, 4.82, 11.09], [-8.34, 1.05, 11.26], [-6.22, 2.23, 12.31], [-8.81, 3.91, 12.32], [-6.91, 0.28, 12.74], [-5.3, 3.25, 13.2], [-6.22, 4.39, 13.93], [-9.26, 2.39, 14.34], [-7.59, 0.4, 14.75], [-8.51, 1.54, 15.48], [-6.91, 4.51, 15.93], [-5.0, 0.87, 16.36], [-7.59, 2.55, 16.36], [-5.49, 3.73, 17.49], [-7.34, 0.02, 17.5], [-6.17, 1.77, 17.92], [-9.27, 4.75, 18.37], [-9.46, 0.49, 19.11], [-8.52, 3.89, 19.52], [-6.86, 1.9, 19.93], [-7.78, 3.03, 20.66], [-5.44, 0.62, 21.11], [-8.97, 2.37, 21.54], [-6.86, 4.05, 21.54], [-9.5, 5.28, 22.61], [-6.59, 1.51, 22.69], [-5.37, 3.3, 23.01], [-7.86, 0.92, 23.5], [-8.72, 2.08, 24.27], [-8.04, 5.35, 24.67], [-6.17, 3.49, 24.9], [-6.93, 4.73, 25.64], [-9.22, 2.46, 26.32], [-7.77, 4.0, 26.8], [-5.12, 0.35, 26.19], [-2.06, 0.38, 7.22], [-5.12, 2.64, 7.0], [-3.73, 4.0, 7.68], [-1.32, 1.64, 7.94], [-2.42, 2.64, 8.69], [-0.35, 1.06, 9.12], [-4.39, 4.26, 9.64], [-4.53, 0.08, 10.3], [-2.94, 2.99, 10.76], [-1.83, 4.82, 11.09], [-3.64, 1.05, 11.26], [-1.52, 2.23, 12.31], [-4.11, 3.91, 12.32], [-2.2, 0.28, 12.74], [-0.6, 3.25, 13.2], [-1.52, 4.39, 13.93], [-4.55, 2.39, 14.34], [-2.89, 0.4, 14.75], [-3.81, 1.54, 15.48], [-2.2, 4.51, 15.93], [-0.3, 0.87, 16.36], [-2.89, 2.55, 16.36], [-0.78, 3.73, 17.49], [-2.64, 0.02, 17.5], [-1.47, 1.77, 17.92], [-4.57, 4.75, 18.37], [-4.75, 0.49, 19.11], [-3.82, 3.89, 19.52], [-2.15, 1.9, 19.93], [-3.08, 3.03, 20.66], [-0.73, 0.62, 21.11], [-4.27, 2.37, 21.54], [-2.15, 4.05, 21.54], [-4.75, 5.28, 22.59], [-1.83, 1.46, 22.77], [-0.72, 3.27, 23.12], [-3.12, 0.84, 23.58], [-3.96, 2.06, 24.22], [-3.3, 5.15, 24.67], [-1.27, 3.53, 25.16], [-2.46, 4.45, 25.86], [-4.96, 2.33, 26.15], [-3.32, 3.42, 26.76], [-1.0, 0.24, 26.73], [-11.47, 0.38, 7.22], [-0.42, 2.64, 7.0], [-13.14, 4.0, 7.68], [-10.72, 1.64, 7.94], [-11.82, 2.64, 8.69], [-9.76, 1.06, 9.12], [-13.8, 4.26, 9.64], [-13.94, 0.08, 10.3], [-12.35, 2.99, 10.76], [-11.24, 4.82, 11.09], [-13.05, 1.05, 11.26], [-10.93, 2.23, 12.31], [-13.51, 3.91, 12.32], [-11.61, 0.28, 12.74], [-10.0, 3.25, 13.2], [-10.93, 4.39, 13.93], [-13.96, 2.39, 14.34], [-12.3, 0.4, 14.75], [-13.22, 1.54, 15.48], [-11.61, 4.51, 15.93], [-9.71, 0.87, 16.36], [-12.3, 2.55, 16.36], [-10.19, 3.73, 17.49], [-12.05, 0.02, 17.5], [-10.88, 1.77, 17.92], [-13.97, 4.75, 18.37], [-14.16, 0.49, 19.11], [-13.23, 3.89, 19.52], [-11.56, 1.9, 19.93], [-12.48, 3.03, 20.66], [-10.14, 0.62, 21.11], [-13.68, 2.37, 21.54], [-11.56, 4.05, 21.54], [-14.14, 5.23, 22.68], [-11.28, 1.5, 22.78], [-10.14, 3.31, 23.12], [-12.5, 0.82, 23.62], [-13.41, 1.98, 24.34], [-12.62, 5.28, 24.8], [-10.58, 3.68, 25.22], [-11.67, 4.68, 25.97], [-14.18, 2.2, 26.3], [-12.6, 3.67, 26.86], [-10.15, 0.5, 26.74], [-6.52, 1.87, 46.67], [-7.29, 4.06, 46.6], [-7.11, 4.41, 44.72], [-5.96, 2.88, 44.63], [-8.72, 2.89, 44.65], [-6.7, 1.8, 42.61], [-7.32, 4.29, 42.69], [-7.14, 4.44, 40.68], [-5.79, 3.13, 40.7], [-8.5, 2.68, 40.7], [-6.67, 1.81, 38.68], [-7.3, 4.24, 38.7], [-7.14, 4.43, 36.69], [-5.78, 3.12, 36.69], [-8.48, 2.63, 36.69], [-6.68, 1.77, 34.7], [-7.33, 4.26, 34.71], [-7.16, 4.31, 32.7], [-5.78, 3.07, 32.83], [-8.45, 2.54, 32.84], [-6.71, 1.5, 30.66], [-7.3, 3.84, 30.67], [-7.18, 4.17, 28.73], [-5.6, 2.88, 28.18], [-8.7, 2.3, 28.34], [-9.61, 3.9, 46.6], [-9.77, 1.35, 46.6], [-9.5, 1.24, 44.74], [-8.71, 5.55, 44.81], [-11.46, 4.79, 44.78], [-9.79, 3.97, 42.63], [-9.68, 1.03, 42.68], [-9.53, 1.21, 40.7], [-8.88, 5.31, 40.66], [-11.6, 4.82, 40.68], [-9.78, 3.96, 38.69], [-9.71, 1.05, 38.7], [-9.52, 1.17, 36.72], [-8.88, 5.27, 36.74], [-11.6, 4.82, 36.77], [-9.78, 3.89, 34.72], [-9.68, 0.92, 34.74], [-9.52, 1.09, 32.76], [-8.89, 5.18, 32.65], [-11.6, 4.8, 32.7], [-9.82, 3.68, 30.74], [-9.63, 1.09, 30.77], [-9.63, 0.8, 28.88], [-8.88, 5.09, 28.95], [-11.55, 4.71, 29.12], [-0.99, 2.94, 46.61], [-1.81, 5.18, 46.59], [-0.91, 0.12, 44.72], [-14.42, 4.11, 44.67], [-3.21, 3.91, 44.66], [-1.16, 2.9, 42.66], [-1.84, 5.35, 42.69], [-0.92, 0.14, 40.71], [-14.4, 4.22, 40.7], [-3.0, 3.76, 40.7], [-1.19, 2.92, 38.71], [-1.08, -0.03, 38.71], [-0.92, 0.16, 36.73], [-14.39, 4.26, 36.72], [-3.0, 3.77, 36.72], [-1.18, 2.95, 34.76], [-1.13, 0.02, 34.74], [-0.9, 0.24, 32.77], [-14.38, 4.34, 32.74], [-3.0, 3.88, 32.69], [-1.17, 2.97, 30.8], [-0.93, 0.46, 30.76], [-0.86, 0.24, 28.83], [-14.27, 4.61, 28.95], [-2.81, 4.15, 29.14], [-12.03, 0.89, 46.61], [-12.78, 3.14, 46.59], [-12.6, 3.37, 44.71], [-11.35, 1.97, 44.61], [-13.92, 1.53, 44.74], [-12.17, 0.77, 42.65], [-12.82, 3.19, 42.67], [-12.65, 3.37, 40.69], [-11.27, 2.06, 40.7], [-13.98, 1.59, 40.71], [-12.17, 0.74, 38.7], [-12.82, 3.18, 38.71], [-12.64, 3.36, 36.73], [-11.26, 2.07, 36.69], [-13.99, 1.62, 36.7], [-12.17, 0.7, 34.74], [-12.81, 3.28, 34.75], [-12.64, 3.32, 32.78], [-11.24, 2.07, 32.81], [-13.99, 1.7, 32.92], [-12.24, 0.59, 30.77], [-12.91, 3.08, 30.81], [-12.61, 3.25, 28.86], [-11.35, 1.98, 28.88], [-14.11, 1.97, 28.38], [-4.13, 4.96, 46.61], [-4.29, 2.39, 46.6], [-4.05, 2.28, 44.74], [-2.54, 1.19, 44.78], [-5.12, 0.33, 44.82], [-4.3, 5.05, 42.66], [-4.22, 2.1, 42.67], [-4.03, 2.29, 40.72], [-2.65, 1.01, 40.67], [-5.36, 0.5, 40.66], [-4.3, 5.08, 38.7], [-4.22, 2.13, 38.7], [-4.03, 2.32, 36.72], [-2.66, 1.01, 36.74], [-5.36, 0.48, 36.71], [-4.31, 5.13, 34.71], [-4.17, 2.13, 34.71], [-4.01, 2.42, 32.74], [-2.66, 1.12, 32.72], [-5.42, 0.41, 32.59], [-4.36, 5.29, 30.66], [-4.3, 2.35, 30.71], [-3.82, 2.68, 28.88], [-2.71, 1.31, 28.74], [-5.44, 0.15, 28.97]], "largest_force_eV_per_A": 0.031}, "notes_on_the_results": {"warnings": ["In the slab of PbTiO₃, the elements' potentials have shifted from the bulk's by amounts that differ by 0.43 eV, and their mean places its edges.", "In the joined cell, through much of the slab of PbTiO₃, some distances between neighbours have changed by about 0.3 Å beyond any strain, so it may no longer have the structure that is named.", "The film is thin, and has vacuum above it, so one under an electrode could keep more polarisation. Where the cell is wide enough, it may have lost its field by splitting into columns that are polarised in opposite directions, in a pattern that depends on the cell and can differ between the joined cell and the film alone. The comparison with measurements had nearly rigid films, and doesn't test a freed one.", "The pairs of endings were ranked with nearly rigid films, and another could come first if its film were freed too. The standard errors don't allow for that, or for a tie.", "The comparison with measurements had no search of the whole zone, and took every spin–orbit shift from r²SCAN, so it doesn't test how the edges of In₂Si₂O₇ and PbTiO₃ are found here."]}, "run_times": ["structure search with the learned potential PET-MAD and D3 (257 atoms): 1,086 s on 16 vCPUs (AMD EPYC).", "r²SCAN+rVV10 potentials and edges of a bulk crystal in our DFT code, 2 runs (5 to 11 atoms): 7 s each on 16 vCPUs (AMD EPYC).", "HSE06 band edges of a bulk crystal in our DFT code, 2 runs (5 to 11 atoms): 5 to 8 s each on 16 vCPUs (AMD EPYC).", "r²SCAN+rVV10 relaxation of a slab in our DFT code, 5 runs (125 to 257 atoms): 99 to 2,960 s each on 16 vCPUs (AMD EPYC).", "r²SCAN+rVV10 single point of a slab in our DFT code, 5 runs (125 to 257 atoms): 91 to 383 s each on 16 vCPUs (AMD EPYC, Intel Xeon).", "r²SCAN+rVV10 single point of a slab in our DFT code, 2 runs (257 atoms): 190 to 314 s each on 32 vCPUs (Intel Xeon).", "r²SCAN+rVV10 single point of a slab in our DFT code (132 atoms): 114 s on 8 vCPUs (Intel Xeon).", "r²SCAN+rVV10 single point of a slab in our DFT code, 2 runs (125 atoms): 118 to 138 s each on 16 vCPUs (Intel Xeon).", "potentials and band edges of a bulk crystal in our DFT code, in r²SCAN+rVV10, 2 runs (5 to 11 atoms): 3 to 11 s each on 16 vCPUs (AMD EPYC, Intel Xeon).", "r²SCAN+rVV10 relaxation of a slab in our DFT code, by its own optimiser, 2 runs (125 to 257 atoms): 641 to 861 s each on 32 vCPUs (Intel Xeon).", "HSE06 band edges of In₂Si₂O₇, at listed points and over the zone, in our DFT code (11 atoms): 9 s on 16 vCPUs (AMD EPYC).", "HSE06 band edges of PbTiO₃, at listed points and over the zone, in our DFT code (5 atoms): 7 s on 16 vCPUs (AMD EPYC).", "HSE06 band edges of PbTiO₃ over the zone, without and with spin–orbit coupling, each started from r²SCAN, in our DFT code (5 atoms): 71 s on 16 vCPUs (Intel Xeon)."]}